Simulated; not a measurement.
{"series": "Adsorption of the compounds MCl5 on Si₀.₅Ge₀.₅(100)-(2×1), with one Cl on each dimer atom", "what_changes": "the central atom M", "about": "These values are gathered from the members' own records, and the series may have further members that aren't given here. A pair of members is compared in the methods that have both. The methods disagree on it if two put it in opposite orders, each by more than any stated margin, and it's otherwise too close to tell if one is within that margin. Signs are counted likewise. A percentage is null where the mean size is within the margin. Agreement between methods doesn't show that they're right.", "quantities": [{"quantity": "adsorption energy, in eV", "methods_and_checks": ["Plane-wave PAW DFT, with one adsorbate in a periodic slab's cell. A learned potential proposed the poses, r²SCAN+rVV10 relaxed the best, and the other functionals took its lowest structure, which they relaxed again on metals and left as it was elsewhere, so another form may be lower in them. Each value is for the lowest structure found in which the adsorbate stays whole, counted from the clean slab and the free adsorbate, and is negative for binding. A member that reacted in every start, or in effect in its lowest structure, is missing. Reactions weren't searched for and no barrier was calculated, so a member with no remark on a lower product may be only metastable too. Members can also differ in their cell, as each one's coverage shows, and unlike surfaces in their slab's thickness and in how fully they're ended."], "members": [{"member": "MoCl5", "note": "0.8 per nm²; no bond to the surface; its class is unchecked against measurements", "r²SCAN+rVV10": -0.41, "rev-vdW-DF2": -0.35, "RPBE-D3": -0.32, "HSE06-D3": -0.53, "ωB97M-V": -0.49}, {"member": "TaCl5", "note": "0.8 per nm²; Ta bonded to the surface's Cl at 2.89 Å; its class is unchecked against measurements", "r²SCAN+rVV10": -0.45, "rev-vdW-DF2": -0.38, "RPBE-D3": -0.25, "HSE06-D3": -0.57, "ωB97M-V": -0.52}, {"member": "WCl5", "note": "0.8 per nm²; no bond to the surface; its class is unchecked against measurements", "r²SCAN+rVV10": -0.4, "rev-vdW-DF2": -0.35, "RPBE-D3": -0.38, "HSE06-D3": -0.54, "ωB97M-V": -0.46}], "agreement": {"margin": 0.05, "all methods": {"on_each_member's_sign": {"agree": 3, "disagree": 0}, "on_each_pair's_order": {"agree": 0, "disagree": 1, "too_close_to_tell": 2}}, "rev-vdW-DF2 against r²SCAN+rVV10": {"on_each_member's_sign": {"agree": 3, "disagree": 0}, "on_each_pair's_order": {"agree": 0, "disagree": 0, "too_close_to_tell": 3}, "mean_difference": 0.06, "mean_absolute_difference_as_percent_of_the_mean_size": 14.3, "mean_absolute_difference_in_changes_between_members_as_percent_of_their_mean_size": null}, "RPBE-D3 against r²SCAN+rVV10": {"on_each_member's_sign": {"agree": 3, "disagree": 0}, "on_each_pair's_order": {"agree": 0, "disagree": 0, "too_close_to_tell": 3}, "mean_difference": 0.103, "mean_absolute_difference_as_percent_of_the_mean_size": 24.6, "mean_absolute_difference_in_changes_between_members_as_percent_of_their_mean_size": null}, "HSE06-D3 against r²SCAN+rVV10": {"on_each_member's_sign": {"agree": 3, "disagree": 0}, "on_each_pair's_order": {"agree": 0, "disagree": 0, "too_close_to_tell": 3}, "mean_difference": -0.127, "mean_absolute_difference_as_percent_of_the_mean_size": 30.2, "mean_absolute_difference_in_changes_between_members_as_percent_of_their_mean_size": null}, "ωB97M-V against r²SCAN+rVV10": {"on_each_member's_sign": {"agree": 3, "disagree": 0}, "on_each_pair's_order": {"agree": 0, "disagree": 0, "too_close_to_tell": 3}, "mean_difference": -0.07, "mean_absolute_difference_as_percent_of_the_mean_size": 16.7, "mean_absolute_difference_in_changes_between_members_as_percent_of_their_mean_size": null}}}]}